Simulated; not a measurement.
{"formula": "CaIr4In2Ge4", "space_group": "I-42m", "property": "orbital make-up of the electronic states", "method": {"name": "r²SCAN, with Löwdin's projections of the states", "program": "our DFT code", "known_error": "In our tests on 61 crystals, our DFT code and VASP agreed within 0.05 eV on a centre and 1 point on a share nine times in ten, but another choice of orbitals often changes a share by 10 to 60% of itself, and typically moves a centre by 0.1 eV, or by 0.3 for an early metal's d and 0.7 for a metal's p."}, "notes": ["Our DFT code projects the states on free atoms' orbitals, made orthogonal by Löwdin's method, and our own script averages over energy, so counts and shares are approximate.", "A shell's centre is the mean energy of the middle 80% of its filled states, over all its element's atoms, and its marks are the means around their 10% and 90% points. Its count includes its share of the bonds, so a formally empty shell has one too.", "Energies are from the valence-band top, and states are counted down to −12 eV, or −17 for In 5s, In 5p, Ge 4s and Ge 4p. A shell may have gaps between its marks, so its centre is a mean and needn't be a level. Weight in a distant band can pull a mark far out, and the centre too.", "The shares of the highest filled and the lowest empty state are means over any states that are degenerate with them. Those within 0.3 eV can differ, since a flatter band nearby can outweigh that state.", "The rest of the states lies in shells that aren't named, such as most elements' outer s, or in no orbital, as between the atoms. Most metals' empty p shells aren't projected on, so their neighbours' counts and shares take in part of that weight.", "The empty d shell of Ca is projected on for the shares, and not for the counts.", "The d shell of Ca is wide enough to take in part of the neighbours' states, so its weight in the filled states can be too high.", "These states are calculated without spin–orbit coupling, which would split In 5p and Ir 5d, and could mix or swap the make-up of the band edges.", "The remaining notes are on the crystal's structure and ground state.", "In an intermetallic compound, boride, carbide or silicide of a transition metal, the gap in r²SCAN can be too wide as well as too narrow.", "With spin–orbit coupling a gap in r²SCAN is usually too narrow, so it needn't be nearer the real one than the gap without."], "values": {"filled_shells": {"Ir 5d": {"electrons_per_atom": 8.1, "centre_eV": -3.19, "lower_mark_eV": -5.9, "upper_mark_eV": -1.3}, "In 5s": {"electrons_per_atom": 1.2, "centre_eV": -5.63, "lower_mark_eV": -8.8, "upper_mark_eV": -1.4}, "In 5p": {"electrons_per_atom": 1.9, "centre_eV": -3.9, "lower_mark_eV": -9.9, "upper_mark_eV": -0.8}, "Ge 4s": {"electrons_per_atom": 1.4, "centre_eV": -9.08, "lower_mark_eV": -10.9, "upper_mark_eV": -3.7}, "Ge 4p": {"electrons_per_atom": 2.8, "centre_eV": -3.77, "lower_mark_eV": -6.8, "upper_mark_eV": -1.0}}, "shares_within_0.3_eV_of_the_valence_band_top_percent": {"Ge 4p": 42, "Ir 5d": 24, "In 5p": 12, "Ca 3d": 10, "In 5s": 2, "Ge 4s": 2, "the rest": 8}, "shares_within_0.3_eV_of_the_conduction_band_bottom_percent": {"Ir 5d": 54, "Ge 4p": 21, "In 5p": 15, "Ca 3d": 5, "Ge 4s": 2, "In 5s": 1, "the rest": 2}, "shares_of_the_highest_filled_state_percent": {"Ge 4p": 47, "Ir 5d": 18, "Ca 3d": 13, "In 5p": 13, "the rest": 9}, "shares_of_the_lowest_empty_state_percent": {"Ir 5d": 64, "Ge 4p": 21, "In 5p": 13, "Ca 3d": 1, "the rest": 2}}, "structure": {"cell": {"a": 6.902, "c": 8.755}, "sites": [["Ca", "2a", 0, 0, 0], ["Ir", "8i", 0.1598, 0.1598, 0.3989], ["In", "4c", 0, 0.5, 0], ["Ge", "8i", 0.1807, 0.1807, 0.6959]], "relaxed_in": "r²SCAN", "starting_structure": "a guess, made by putting other elements into another crystal's structure, and relaxing or resizing it with learned potentials"}, "ground_state": {"method": "r²SCAN", "program": "our DFT code", "energy_above_hull_meV_per_atom": 0, "magnetic_order": "none"}, "run_times": {"this_property": ["Our DFT code, r²SCAN single point with density of states, 2 runs (11 atoms, 6×6×6 k-mesh, 12×12×12 k-mesh for the density of states): 37 to 38 s each on 16 vCPUs (AMD EPYC).", "Of these, the runs added for the analysis of the shells (methods run: r²SCAN) used 10 vCPU-minutes.", "Of these, the runs added for the analysis of the band edges (methods run: r²SCAN) used 9.9 vCPU-minutes.", "A calculation may also rest on runs that weren't added for it."]}}